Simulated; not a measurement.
{"property": "local vibrational modes of a defect", "host": "zinc-blende GaAs", "formula": "GaAs", "defect": "B on a site of Ga", "symbol": "B_Ga", "charge": "0", "space_group_of_the_host": "F-43m", "series": ["Local modes of an atom on a site of Ga in zinc-blende GaAs", "Local modes of B_Ga in zinc-blende GaAs, by charge", "Local modes of B_Ga(0) across hosts"], "method": "Every value is calculated by DFT, and not measured, in the plane-wave PAW program VASP 6.6.1, and is in the meta-GGA r²SCAN unless it's under another method's name. The cell has 64 sites, on the lattice of r²SCAN in our DFT code, with a shifted 2×2×2 k-mesh, a cutoff of 500 eV and the PAW files As_GW, B_GW and Ga_d_GW. Each run began with a rough one in PBEsol. The form and spin that it starts from were the lowest at this charge in HSE06, in a search of many sites, shapes and spins in our DFT code, on an earlier build, in which this charge is stable for some Fermi levels. That leaves out states whose carrier spreads into the host's bands. Such a search misses a lower form in about 4% of cases. r²SCAN relaxed that start, and moved the light atom (B#1) by ±0.02 Å along three axes. The other force constants began as the perfect supercell's in r²SCAN, with guessed springs for new bonds. Those that a local mode needs were then calculated, by further moves along it, until at least 95% of it lay along calculated moves. That analysis is by our own code. To compare methods, r²SCAN, the screened hybrid HSE06 and the GGAs PBEsol and RPBE were each set to relax the defect in a cell of 64 sites with one k-point, and to move it there along the highest of those modes, up to three (only the highest of a degenerate set), allowing for a small change in their shape. All keep that one lattice. Each method's own would change its values. There is no dispersion term, spin–orbit coupling, temperature or zero-point expansion of the lattice.", "lab_check": "For modes of heavier atoms, r²SCAN passed a check against 45 measured lines in semiconductors, with none in an oxide. It found no mode for one. Its harmonic values of the rest were 2.0% off on average and 9% at worst, and its changes between defects in one host were 8% off, with the right sign in 269 of the 270 that were over 3%. HSE06 was about 2% off, and PBEsol and RPBE 3 to 4% too low. Over both H and heavier atoms, 45 isotope shifts were 4.6% off. Most of the measured lines were read in abstracts, reviews and tables, and no mode in a gap of the host's bands was among them.", "known_error": "No larger cell was tried in this host. In silicon, a cell of this size with this k-mesh mostly gave wavenumbers up to 3% lower than one of 216 sites, and another structure for H beside Pt or Ag. Harder PAW files at 950 eV changed 115 defects' modes by 0.5% on average and 7% at most. Moving every atom changed three defects' by at most 0.2%. A mode near a band's edge can count as local in one cell and not in another, and one can be missed if it's weakly localised, above all in a gap, or if it lies mostly on a displaced neighbour. Under 1,000 cm⁻¹ HSE06's values, which come from its forces, are now and then rough. ", "definitions": "A local mode here lies outside the perfect crystal's phonon bands (over 1% above their top, or in a gap and 2.5% clear of them), and has at least 30% of its kinetic energy on the light atoms and their neighbours. The defect's other atoms may have modes of their own, which are given apart, and only where they were calculated and lie over 2% above the bands. The point group is that of the atoms within about 3 Å of the defect, to 0.05 Å. Modes that it makes degenerate are given as one, at their mean, since the cell's shape and its k-points can split them, and can lower the point group too. Wavenumbers are harmonic unless they're called anharmonic, and are for each element's commonest isotope. Whether a mode shows in infrared absorption or Raman scattering isn't calculated. A light atom's force constants and own wavenumbers are with every other atom held, along its three principal axes, and aren't lines of a spectrum. Its quartiles are those of the wavenumbers among which its kinetic energy along that axis is shared once all atoms move. Inside the host's bands these are rough, since they rest mostly on the perfect crystal's force constants, and are no sharp lines. A small v is a vacancy.", "structure_in_r²SCAN": {"shape": "One B lies on a 4-fold site of Ga, with 4 As at 2.18 Å.", "point_group": "Td", "atoms_Å": {"B#1": "0.000 0.000 0.000", "As#2": "1.258 -1.258 -1.258", "As#3": "1.258 1.257 1.258", "As#4": "-1.258 -1.258 1.258", "As#5": "-1.258 1.258 -1.258"}, "largest_force_left_eV/Å": 0.004}, "electrons_in_r²SCAN": {"net_spin_μB": 0, "least_gap_within_one_spin_at_the_k_point_eV": 1.61, "energies_of_other_net_spins_above_it_unrelaxed_with_64_sites_and_one_k_point_eV": {"2 μB": 1.54}}, "top_of_the_host's_phonon_bands_in_r²SCAN": "285 cm⁻¹, from the force constants of a perfect cell of 216 sites. Those lack the long-range field of the longest longitudinal optical waves, which may lie higher, or in a gap. Without that field a gap among the optical bands can also close, and a mode in it then isn't listed.", "local_modes": [{"r²SCAN_wavenumber_cm⁻¹": 491, "degeneracy": 3, "split_in_this_cell_into_cm⁻¹": [491, 491, 491], "lies": "72% above the host's phonon bands", "shares_of_its_kinetic_energy": {"B#1": 0.94}, "isotopes_in_r²SCAN": [{"change": "¹⁰B in place of ¹¹B at B#1", "wavenumber_cm⁻¹": 513, "shift_cm⁻¹": 22.4}], "by_method_with_64_sites_and_one_k_point_cm⁻¹": {"r²SCAN": 501, "HSE06": 524, "PBEsol": 506, "RPBE": 514}, "methods'_range_as_%_of_their_mean": 4.3}], "light_atoms_in_r²SCAN": [{"atom": "B#1", "neighbours_Å": {"As#3": 2.178, "As#2": 2.178, "As#4": 2.178, "As#5": 2.179}, "principal_axes": [{"axis": "-0.32 -0.73 -0.61", "force_constant_eV/Å²": 9.21, "own_wavenumber_cm⁻¹": 477, "quartiles_cm⁻¹": [490, 490, 490]}, {"axis": "0.84 0.08 -0.53", "force_constant_eV/Å²": 9.2, "own_wavenumber_cm⁻¹": 477, "quartiles_cm⁻¹": [490, 490, 490]}, {"axis": "0.43 -0.68 0.59", "force_constant_eV/Å²": 9.19, "own_wavenumber_cm⁻¹": 476, "quartiles_cm⁻¹": [490, 490, 490]}]}], "bonds_by_method_with_64_sites_and_one_k_point_Å": {"mean from B#1 to As#3, As#2, As#4 and As#5": {"r²SCAN": 2.178, "HSE06": 2.168, "PBEsol": 2.168, "RPBE": 2.163}}, "host_crystal": {"primitive_cell_Å": ["2.8340 -2.8341 0.0000", "-2.8340 0.0000 -2.8340", "2.8340 2.8341 0.0000"], "supercell_matrices": {"64 sites": [[2, 4, 2], [2, 0, 2], [2, 0, -2]]}}, "run_times": ["r²SCAN relaxation, force constants and local modes, in VASP, in the small cell, on a 2×2×2 k-mesh (64 atoms): 2,043 s on 32 vCPUs (AMD EPYC).", "r²SCAN relaxation and displacements, in VASP, in the small cell (64 atoms): 394 s on 16 vCPUs (AMD EPYC).", "HSE06 relaxation and displacements, in VASP, in the small cell (64 atoms): 930 s on 32 vCPUs (AMD EPYC).", "PBEsol relaxation and displacements, in VASP, in the small cell (64 atoms): 303 s on 16 vCPUs (AMD EPYC).", "RPBE relaxation and displacements, in VASP, in the small cell (64 atoms): 236 s on 16 vCPUs (AMD EPYC).", "r²SCAN single point at another spin, in VASP, in the small cell (64 atoms): 99 s on 32 vCPUs (AMD EPYC)."]}